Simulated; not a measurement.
{"series": "Single impacts of Cl at 5 eV on bare Si(100), with buckled dimers (p(2×2)), along the normal", "what_changes": "the aim", "about": "These values are gathered from the members' own records, and the series may have further members that aren't given here. A pair of members is compared in the methods that have both. The methods disagree on it if two put it in opposite orders, each by more than any stated margin, and it's otherwise too close to tell if one is within that margin. Signs are counted likewise. A percentage is null where the mean size is within the margin. Agreement between methods doesn't show that they're right.", "quantities": [{"quantity": "the share of its energy that the projectile takes away, in %", "methods_and_checks": ["Each value is from one trajectory of a neutral atom into a slab at rest, by Born–Oppenheimer dynamics in VASP in the functional that is named. It hasn't been checked against measurements. The periodic cells are small, which can change what leaves and the damage. Such cells were tested against much larger ones with Ar, on a learned potential. Where either cell lost an atom off its top, both lost as many in about 70%. The counts of broken bonds differed by 28% of their mean. Bonds are judged by distance."], "members": [{"member": "a point 0.1 Å from the highest Si atom", "note": "In r²SCAN: The Cl stays, and once relaxed lies 1.7 Å above the host's top, bonded to 1 Si (2.08 Å). Nothing leaves within 339 fs. Once relaxed, the slab's remaining atoms are within 0.6 Å of their places, and no bond between them is broken or new.", "r²SCAN": 0.0}, {"member": "point 1 of an evenly scattered sequence", "note": "In r²SCAN: The Cl stays, and once relaxed lies 1.6 Å above the host's top, bonded to 1 Si (2.08 Å). Nothing leaves within 257 fs. Once relaxed, the slab's remaining atoms are within 0.9 Å of their places, and no bond between them is broken or new.", "r²SCAN": 0.0}]}, {"quantity": "the projectile's greatest depth beneath the host's highest atom, in Å", "methods_and_checks": ["Each value is from one trajectory of a neutral atom into a slab at rest, by Born–Oppenheimer dynamics in VASP in the functional that is named. It hasn't been checked against measurements."], "members": [{"member": "a point 0.1 Å from the highest Si atom", "r²SCAN": -0.19}, {"member": "point 1 of an evenly scattered sequence", "r²SCAN": 0.56}]}, {"quantity": "the greatest kinetic energy of any of the slab's atoms, in eV", "methods_and_checks": ["Each value is from one trajectory of a neutral atom into a slab at rest, by Born–Oppenheimer dynamics in VASP in the functional that is named. It hasn't been checked against measurements."], "members": [{"member": "a point 0.1 Å from the highest Si atom", "r²SCAN": 7.66}, {"member": "point 1 of an evenly scattered sequence", "r²SCAN": 2.95}]}, {"quantity": "the potential energy at the step with the greatest force on the projectile, in eV", "methods_and_checks": ["Single points in VASP on structures from one r²SCAN trajectory for each member, counted from the slab at rest and the projectile far away. All the methods share those structures, and what an impact leaves is partly chance, so their agreement doesn't make a jump between members a trend. No such energy has been checked against a measurement."], "members": [{"member": "a point 0.1 Å from the highest Si atom", "r²SCAN": 0.25, "r²SCAN+rVV10": 0.16, "PBEsol": 0.03, "RPBE": 0.8}, {"member": "point 1 of an evenly scattered sequence", "r²SCAN": -0.26, "r²SCAN+rVV10": -0.39, "PBEsol": -0.69, "RPBE": 0.18}], "agreement": {"margin": 0.2, "all methods": {"on_each_member's_sign": {"agree": 0, "disagree": 0, "too_close_to_tell": 2}, "on_each_pair's_order": {"agree": 1, "disagree": 0}}, "r²SCAN+rVV10 against r²SCAN": {"on_each_member's_sign": {"agree": 1, "disagree": 0, "too_close_to_tell": 1}, "on_each_pair's_order": {"agree": 1, "disagree": 0}, "mean_difference": -0.11, "mean_absolute_difference_as_percent_of_the_mean_size": 43.1, "mean_absolute_difference_in_changes_between_members_as_percent_of_their_mean_size": 7.8}, "PBEsol against r²SCAN": {"on_each_member's_sign": {"agree": 1, "disagree": 0, "too_close_to_tell": 1}, "on_each_pair's_order": {"agree": 1, "disagree": 0}, "mean_difference": -0.325, "mean_absolute_difference_as_percent_of_the_mean_size": 127.5, "mean_absolute_difference_in_changes_between_members_as_percent_of_their_mean_size": 41.2}, "RPBE against r²SCAN": {"on_each_member's_sign": {"agree": 1, "disagree": 0, "too_close_to_tell": 1}, "on_each_pair's_order": {"agree": 1, "disagree": 0}, "mean_difference": 0.495, "mean_absolute_difference_as_percent_of_the_mean_size": 194.1, "mean_absolute_difference_in_changes_between_members_as_percent_of_their_mean_size": 21.6}}}, {"quantity": "the lasting energy of the relaxed slab and of all that left it, in eV", "methods_and_checks": ["Single points in VASP on structures from one r²SCAN trajectory for each member, counted from the slab at rest and the projectile far away. All the methods share those structures, and what an impact leaves is partly chance, so their agreement doesn't make a jump between members a trend. No such energy has been checked against a measurement. The periodic cells are small, which can change what leaves and the damage. Such cells were tested against much larger ones with Ar, on a learned potential. Where either cell lost an atom off its top, both lost as many in about 70%. The counts of broken bonds differed by 28% of their mean. Bonds are judged by distance."], "members": [{"member": "a point 0.1 Å from the highest Si atom", "note": "One k-point couples the damage to its periodic images, so each method's value includes +0.13 eV, by which a shifted 2×2 mesh changes r²SCAN's on the same structures.", "r²SCAN": -3.83, "r²SCAN+rVV10": -3.94, "PBEsol": -3.79, "RPBE": -3.18}, {"member": "point 1 of an evenly scattered sequence", "note": "One k-point couples the damage to its periodic images, so each method's value includes +0.29 eV, by which a shifted 2×2 mesh changes r²SCAN's on the same structures.", "r²SCAN": -3.62, "r²SCAN+rVV10": -3.73, "PBEsol": -3.45, "RPBE": -2.78}], "agreement": {"margin": 0.3, "all methods": {"on_each_member's_sign": {"agree": 2, "disagree": 0}, "on_each_pair's_order": {"agree": 0, "disagree": 0, "too_close_to_tell": 1}}, "r²SCAN+rVV10 against r²SCAN": {"on_each_member's_sign": {"agree": 2, "disagree": 0}, "on_each_pair's_order": {"agree": 0, "disagree": 0, "too_close_to_tell": 1}, "mean_difference": -0.11, "mean_absolute_difference_as_percent_of_the_mean_size": 3.0, "mean_absolute_difference_in_changes_between_members_as_percent_of_their_mean_size": null}, "PBEsol against r²SCAN": {"on_each_member's_sign": {"agree": 2, "disagree": 0}, "on_each_pair's_order": {"agree": 0, "disagree": 0, "too_close_to_tell": 1}, "mean_difference": 0.105, "mean_absolute_difference_as_percent_of_the_mean_size": 2.8, "mean_absolute_difference_in_changes_between_members_as_percent_of_their_mean_size": null}, "RPBE against r²SCAN": {"on_each_member's_sign": {"agree": 2, "disagree": 0}, "on_each_pair's_order": {"agree": 0, "disagree": 0, "too_close_to_tell": 1}, "mean_difference": 0.745, "mean_absolute_difference_as_percent_of_the_mean_size": 20.0, "mean_absolute_difference_in_changes_between_members_as_percent_of_their_mean_size": null}}}]}